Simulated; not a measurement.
{"formula": "SnNbF7", "space_group": "P2_1/m", "property": "band gap", "method": {"name": "HSE06, without phonons or spin–orbit coupling, but for the values that name the coupling", "program": "dft", "known_error": "We have no test on such crystals, and in our tests on other compounds of early transition metals HSE06 was usually wider than the measured gap, mostly an edge of absorption, by 0.4 to 1.0 eV."}, "notes": ["HSE06's band edges were sought on its k-mesh, at points where the ground state's bands lie at or near their edges, and where its own levels pointed to a narrower gap. So a place that symmetry doesn't fix is usually taken from those bands, and is only rough.", "The change that spin–orbit coupling makes to the gap is from HSE06 made self-consistent with it.", "Coordinates of k are in the reciprocal axes of the conventional cell."], "values": {"band_gap_eV": 4.42, "gap_type": "indirect", "valence_top_at": "near k = (0.17, 0.06, −0.37)", "conduction_bottom_at": "zone-boundary point k = (0.5, 0, −0.5)", "least_direct_gap_eV": 4.48, "least_direct_gap_at": "zone-boundary point k = (0.5, 0, −0.5)", "band_gap_with_spin_orbit_eV": 4.41, "least_direct_gap_with_spin_orbit_eV": 4.46}, "structure": {"cell": {"a": 4.877, "b": 7.264, "c": 6.731, "beta": 93.69}, "sites": [["Sn", "2e", 0.0503, 0.25, 0.1698], ["Nb", "2e", 0.5428, 0.25, 0.7015], ["F", "2e", 0.3773, 0.25, 0.4175], ["F", "2e", 0.404, 0.25, 0.9849], ["F", "2e", 0.8494, 0.25, 0.5447], ["F", "4f", 0.2014, 0.571, 0.1486], ["F", "4f", 0.3193, 0.0399, 0.6942]], "relaxed_in": "r²SCAN+rVV10", "starting_structure": "a guess, made by putting other elements into another crystal's structure, and relaxing or resizing it with learned potentials"}, "ground_state": {"method": "r²SCAN+rVV10", "program": "dft", "energy_above_hull_meV_per_atom": 0, "band_gap_eV": 3.51, "band_gap_with_spin_orbit_eV": 3.5, "magnetic_order": "none"}, "run_times": {"this_property": ["HSE06 single point with band energies, 2 runs (18 atoms): 19 s (16 k-points, bands at 1 k-point) and 26 s (24 k-points, bands at 6 k-points) on 16 vCPUs (AMD EPYC).", "HSE06+SOC single point with band energies (18 atoms, 16 k-points, bands at 1 k-point): 95 s on 16 vCPUs (AMD EPYC).", "Together these used 37 vCPU-minutes."]}}